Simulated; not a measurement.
{"property": "nucleation of a metal on a surface: a small cluster, flat against heaped", "metal": "In", "atoms": 2, "substrate": "a free monolayer of MoS₂, with one top S in 16 missing", "series": ["In clusters on a free monolayer of MoS₂, with one top S in 16 missing, by the number of atoms", "Clusters of 2 atoms on a free monolayer of MoS₂, with one top S in 16 missing, by the metal", "Clusters of 2 In atoms, by the substrate"], "slab": "The sheet has the bulk crystal's lattice, and one atom is held so that it can't drift. Its cell has 47 atoms.", "method": "Plane-wave PAW DFT, with a dipole correction, a 2×2 k-mesh and 0.03 eV of Gaussian smearing, from which the energies are extrapolated to none. r²SCAN+rVV10 (cutoff 450 eV) chose the structures. PBEsol (420 eV) and rev-vdW-DF2 (420 eV) relaxed those again wherever they give a value, with no wider search. All are on r²SCAN+rVV10's lattice. HSE06+D3(BJ) (420 eV) gives single points on r²SCAN+rVV10's structures. In the DFT code each final energy had a search for lower electronic states with collinear spins, which doesn't try every magnetic order. There is no spin–orbit, zero-point or thermal term, and no vibrations were calculated. The free atom is in each method's lowest state, which needn't be the real atom's.", "search": "The learned potentials PET-MAD-S v1.6.0 and PET-OMat-S v1.0.0 (with D3) and a third one relaxed 350 random, grown and altered starts, and any that split or came within 4.3 Å of its periodic image was dropped. r²SCAN+rVV10 at 450 eV on a 1×1 k-mesh shifted off Γ began to relax 8 of their low structures, and went on with 3, of which 2 had the full settings. A potential also chose some of the relaxations' steps, but every structure here ends on DFT's own forces (at most 0.06 eV/Å, or 0.08 in the other relaxed methods).", "definitions": "A cluster is heaped if an atom sits on top of others, or stands over 1.2 Å above one and clearly further from the slab, so an upright one counts. Any other is called flat, and can be tilted, puckered or even three-dimensional. Either may be a saddle. One under which a bond of the slab has parted counts apart, as reacted. Reactions, alloying and defects weren't searched for. But for their difference, the energies are of the lower of flat and heaped, and a positive binding is a gain.", "known_errors": "This method missed our own marks against measurements. In r²SCAN+rVV10, dimers' binding on metals had a median error of 47% (0.09 eV; always guessing the measured median gives 34%), too strong in 6 of 14, with the right sign in 10 of 11 changes over 0.1 eV. Lone atoms' binding, nearly all on metals, had a median error of 26% (0.53 eV; always guessing the measured median gives 15%), too strong in 21 of 26, with the right sign in 48 of 62 changes over 0.1 eV. Whether the flat cluster of six is the lower gave the observed wetting in 50 of 59 pairs, and wrongly said 'wets' in 9 and 'does not wet' in 0, while guessing that metals alone are wetted gets 50. No nitride, silica or passivated face was among these. A search of twice the effort from another seed, on 25 random pairs of this sort, ended over 0.1 eV lower for 8 of 129 structures and as much higher for 1 (by at most 1.2 eV, or 11% of that one's binding against free atoms). It found 6 forms that the first hadn't, and missed 3. With a denser mesh (and a metal one layer thicker) or a wider sheet, the binding per atom of 12 clusters of four against free atoms moved by at most 0.09 eV (2%). Heaped less flat moved by at most 0.11 eV (10% of its mean size), but for one case whose new search missed the lowest heap, by 2.0 eV.", "doubts": ["The lone adatom sits in the cell's one vacancy, so a binding against lone adatoms or smaller clusters sets one cluster on one vacancy against parts that each have their own. It's far weaker than the binding of an atom that arrives over the perfect sheet, and a negative value doesn't mean that the atoms repel.", "Some of these results are doubtful; see the notes after them."], "note": "Its flat form's atoms differ in height by 1.6 Å, so that form isn't a level layer.", "energies_eV": {"binding per atom, against lone adatoms": {"r²SCAN+rVV10": -0.16, "PBEsol": -0.12, "rev-vdW-DF2": -0.2, "HSE06+D3(BJ)": -0.21}, "binding of the last atom, against a lone adatom": {"r²SCAN+rVV10": -0.33, "PBEsol": -0.24, "rev-vdW-DF2": -0.41, "HSE06+D3(BJ)": -0.41}, "binding per atom, against free atoms": {"r²SCAN+rVV10": 2.47, "PBEsol": 2.44, "rev-vdW-DF2": 2.25, "HSE06+D3(BJ)": 2.82}}, "agreement_on_the_sign": {"binding per atom, against lone adatoms": "all 4 methods agree"}, "forms_not_found": {"heaped": "The potentials' search gave no heaped structure, so DFT tried none."}, "structures_in_r²SCAN+rVV10": {"surface_cell_ang": [[12.69, 0.0], [-6.35, 10.99]], "flat": {"shape": "a line", "raised_atoms": 0, "distances_between_neighbours_ang": [3.08], "each_atom's_nearest_in_the_slab_ang": ["S 2.94, S 2.94", "Mo 3.02, Mo 3.02, Mo 3.12, S 3.13, S 3.13, S 3.23"], "heights_over_the_clean_slab's_highest_atom_but_H_ang": [2.43, 0.8], "largest_move_of_a_slab_atom_but_H_ang": 0.09, "bader_charge_e": 0.89, "atoms'_Hirshfeld_moments_muB": [0.0, 0.2], "moment_of_the_cell_muB": 2.0, "highest_filled_and_lowest_empty_level_on_the_mesh_from_the_vacuum_eV": [-4.76, -4.13], "binding_within_the_cluster_lifted_off_and_frozen_eV": 1.41, "binding_of_that_frozen_cluster_to_the_slab_eV": 3.53, "distance_to_its_periodic_image_ang": 10.6, "atoms_from_its_middle_ang": ["In 1.13 0.65 0.82", "In -1.13 -0.65 -0.82"], "nearest_slab_atoms_ang": ["S 0.54 2.13 -1.66", "S 2.12 -0.60 -1.65", "Mo -1.03 -2.42 -3.26", "Mo -2.61 0.32 -3.26", "Mo 0.56 0.32 -3.25", "S -4.15 -0.60 -1.65", "S -2.59 -3.29 -1.65", "S -2.59 2.11 -1.65", "S 0.53 -3.30 -1.65"]}}, "states_in_HSE06+D3(BJ)": {"flat": {"moment_of_the_cell_muB": 2.0, "highest_filled_and_lowest_empty_level_on_the_mesh_from_the_vacuum_eV": [-5.03, -3.83]}, "clean slab": {"band_edges_from_the_vacuum_on_a_3x3_mesh_through_Gamma_eV": [-6.25, -4.62]}}, "lone_adatom": {"binding_against_the_free_atom_eV": {"r²SCAN+rVV10": 2.63, "PBEsol": 2.56, "rev-vdW-DF2": 2.46, "HSE06+D3(BJ)": 3.02}, "in_r²SCAN+rVV10": {"each_atom's_nearest_in_the_slab_ang": ["S 3.29"], "heights_over_the_clean_slab's_highest_atom_but_H_ang": [1.25], "largest_move_of_a_slab_atom_but_H_ang": 0.1, "bader_charge_e": 0.54, "atoms'_Hirshfeld_moments_muB": [0.0], "moment_of_the_cell_muB": 1.0, "highest_filled_and_lowest_empty_level_on_the_mesh_from_the_vacuum_eV": [-5.15, -4.65]}}, "free_atom's_unpaired_electrons": {"r²SCAN+rVV10": 1.0, "PBEsol": 1.0, "rev-vdW-DF2": 1.0, "HSE06+D3(BJ)": 1.0}, "clean_slab_in_r²SCAN+rVV10": {"band_edges_from_the_vacuum_on_a_3x3_mesh_through_Gamma_eV": [-6.02, -4.85]}, "notes_on_the_results": {"doubts": ["The program questioned the state or energy of the lone adatom in HSE06+D3(BJ) (dispersion_reference_change) and the flat cluster in HSE06+D3(BJ) (dispersion_reference_change)."]}, "run_times": ["relaxations with a learned potential, and not DFT, 5 runs (48 to 49 atoms): 1 to 12 s each on one shared H100.", "search for a cluster's structures on the learned potential PET-MAD-S v1.6.0, 2 runs (48 to 49 atoms): 76 to 261 s each on 8 vCPUs (AMD EPYC).", "search for a cluster's structures on the learned potential PET-OMat-S v1.0.0, 2 runs (48 to 49 atoms): 73 to 319 s each on 8 vCPUs (AMD EPYC).", "r²SCAN+rVV10 points of a first look at a cluster, in the DFT code, 10 runs (48 to 49 atoms): 50 to 202 s each on 8 vCPUs (AMD EPYC, AMD EPYC 9755, Intel Xeon).", "r²SCAN+rVV10 points of a first look at a cluster (first steps chosen on PET-MAD-S v1.6.0, corrected to them), in the DFT code, 3 runs (48 to 49 atoms): 66 to 136 s each on 8 vCPUs (AMD EPYC, AMD EPYC 9755).", "r²SCAN+rVV10 points of a first look at a cluster (first steps chosen on PET-OMat-S v1.0.0, corrected to them), in the DFT code, 3 runs (48 to 49 atoms): 75 to 153 s each on 8 vCPUs (AMD EPYC, AMD EPYC 9755, Intel Xeon).", "r²SCAN+rVV10 points that relax a cluster, with the search for lower states (first steps chosen on PET-OMat-S v1.0.0, corrected to them), in the DFT code, 2 runs (49 atoms): 298 to 349 s each on 16 vCPUs (Intel Xeon, Intel Xeon 6975P-C).", "PBEsol points that relax a cluster, with the search for lower states (first steps chosen on PET-OMat-S v1.0.0, corrected to them), in the DFT code (49 atoms): 146 s on 16 vCPUs (AMD EPYC 9755).", "rev-vdW-DF2 points that relax a cluster, with the search for lower states (first steps chosen on PET-OMat-S v1.0.0, corrected to them), in the DFT code (49 atoms): 182 s on 16 vCPUs (Intel Xeon).", "HSE06+D3(BJ) single point of a cluster on its slab, with the search for lower states, in the DFT code (49 atoms): 37 s on one H100.", "r²SCAN+rVV10 single points of a cluster lifted off its slab, with the search for lower states, in the DFT code (2 atoms): 113 s on 8 vCPUs (AMD EPYC).", "r²SCAN+rVV10 relaxation of a clean slab (47 atoms): 125 s on 16 vCPUs (AMD EPYC).", "test of whether clusters break a slab's bonds, on the learned potential PET-MAD-S v1.6.0 (51 atoms): 97 s on 4 vCPUs (AMD EPYC).", "test of whether clusters break a slab's bonds, on the learned potential PET-OMat-S v1.0.0 (51 atoms): 74 s on 4 vCPUs (AMD EPYC).", "drawing of a cluster's random starts, 14 runs (48 to 53 atoms): 2 to 4 s each on 4 vCPUs (AMD EPYC, Intel Xeon).", "r²SCAN+rVV10 points that relax a cluster, in the DFT code (48 atoms): 61 s on 8 vCPUs (AMD EPYC).", "r²SCAN+rVV10 points that relax a cluster, with the search for lower states, in the DFT code (48 atoms): 147 s on 16 vCPUs (AMD EPYC).", "PBEsol relaxation of a clean slab, 2 runs (47 atoms): 14 to 40 s each on 16 vCPUs (AMD EPYC).", "PBEsol points that relax a cluster, with the search for lower states, in the DFT code (48 atoms): 176 s on 16 vCPUs (Intel Xeon).", "rev-vdW-DF2 relaxation of a clean slab, 2 runs (47 atoms): 23 to 50 s each on 16 vCPUs (AMD EPYC).", "rev-vdW-DF2 points that relax a cluster, with the search for lower states, in the DFT code (48 atoms): 132 s on 16 vCPUs (Intel Xeon).", "HSE06+D3(BJ) single point of a cluster on its slab, with the search for lower states, in the DFT code (48 atoms): 1,069 s on 32 vCPUs (AMD EPYC 9755).", "r²SCAN+rVV10 single point of a clean slab, with the search for lower states, in the DFT code (47 atoms): 124 s on 16 vCPUs (AMD EPYC).", "r²SCAN+rVV10 states of a free atom in the DFT code (1 atoms): 169 s on 8 vCPUs (AMD EPYC).", "r²SCAN+rVV10 single point of a clean slab, for its band edges, in the DFT code (47 atoms): 10 s on one H200.", "PBEsol single point of a clean slab, with the search for lower states, in the DFT code (47 atoms): 35 s on 16 vCPUs (AMD EPYC).", "PBEsol states of a free atom in the DFT code (1 atoms): 49 s on 8 vCPUs (AMD EPYC).", "rev-vdW-DF2 single point of a clean slab, with the search for lower states, in the DFT code (47 atoms): 39 s on 16 vCPUs (AMD EPYC).", "rev-vdW-DF2 states of a free atom in the DFT code (1 atoms): 131 s on 8 vCPUs (AMD EPYC).", "HSE06+D3(BJ) single point of a clean slab, with the search for lower states, in the DFT code (47 atoms): 30 s on one H100.", "HSE06+D3(BJ) states of a free atom in the DFT code (1 atoms): 73 s on 8 vCPUs (AMD EPYC).", "HSE06+D3(BJ) single point of a clean slab, for its band edges, in the DFT code (47 atoms): 10 s on one H100."]}